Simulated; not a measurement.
{"formula": "Y2B5", "space_group": "P2_1/c", "property": "Bader charges", "method": {"name": "r²SCAN, with Bader's analysis of the density", "program": "our DFT code", "known_error": "In our tests on over 100 crystals, our DFT code's and VASP's mean charges of an element differed by 0.01 e in the median, and by about 0.3 e at most, in perchlorates, where our DFT code's match a calculation with all the electrons."}, "notes": ["Sites are numbered by element in the order of the structure's list, and are given only where an element's atoms differ by 0.05 e or more.", "A Bader charge is not an oxidation state: in a salt it's usually smaller, and in an alloy it also counts how the atoms share the space.", "Our own script averages the atoms' charges, and gives any maximum of the density on a bond between two like atoms of a non-metal or metalloid to those atoms.", "Electrons between the atoms, as in an electride, count as an atom's unless the density has a maximum there."], "values": {"mean_charges_e": {"Y": 1.63, "B": -0.65}, "charges_of_unlike_sites_e": {"B1": -1.03, "B2": -0.56, "B3": -0.58, "B4": -0.59, "B5": -0.51}, "mean_basin_volumes_Å3": {"Y": 16.1, "B": 11.0}}, "structure": {"cell": {"a": 7.09, "b": 7.105, "c": 7.13, "beta": 103.27}, "sites": [["Y", "4e", 0.2312, 0.1922, 0.1255], ["Y", "4e", 0.2415, 0.6853, 0.2532], ["B", "4e", 0.0742, 0.5103, 0.9248], ["B", "4e", 0.3141, 0.5018, 0.9592], ["B", "4e", 0.4964, 0.1733, 0.4605], ["B", "4e", 0.4965, 0.5383, 0.8262], ["B", "4e", 0.5015, 0.0898, 0.9105]], "relaxed_in": "r²SCAN", "starting_structure": "a guess, made by putting other elements into another crystal's structure, and relaxing or resizing it with learned potentials"}, "ground_state": {"method": "r²SCAN", "program": "our DFT code", "energy_above_hull_meV_per_atom": 0, "magnetic_order": "none"}, "run_times": {"this_property": ["Our DFT code, r²SCAN single point with Bader charges (28 atoms, 240 k-points): 22 s on 16 vCPUs (AMD EPYC)."]}}